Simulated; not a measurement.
{"series": "The ideal strength of LiNbO3-type crystals in uniaxial strain normal to (1 1 -2 0)", "what_changes": "the crystal", "about": "These values are gathered from the members' own records, and the series may have further members that aren't given here. A pair of members is compared in the methods that have both. The methods disagree on it if two put it in opposite orders, each by more than any stated margin, and it's otherwise too close to tell if one is within that margin. Signs are counted likewise. A percentage is null where the mean size is within the margin. Agreement between methods doesn't show that they're right.", "quantities": [{"quantity": "the peak stress, in GPa", "methods_and_checks": ["The ideal strength is the first peak of the true stress against the engineering strain, along a path that keeps the cell's periodicity and the symmetry that the load leaves. It is an upper bound for a crystal with no defects, and real ones usually fail far below it. Each functional followed its own path in VASP 6.6.1 (a patched build), but any value of HSE06's is an estimate from a single point. Values of this sort haven't been checked against measurements."], "members": [{"member": "LiNbO3-type LiNbO3", "r2SCAN": 10.2, "PBEsol": 9.67, "RPBE": 5.38, "HSE06": 9.01}, {"member": "LiNbO3-type LiTaO3", "r2SCAN": 12.9, "PBEsol": 12.0, "RPBE": 7.49, "HSE06": 10.9}], "agreement": {"margin": 0.2, "all methods": {"on_each_member's_sign": {"agree": 2, "disagree": 0}, "on_each_pair's_order": {"agree": 1, "disagree": 0}}, "PBEsol against r2SCAN": {"on_each_member's_sign": {"agree": 2, "disagree": 0}, "on_each_pair's_order": {"agree": 1, "disagree": 0}, "mean_difference": -0.715, "mean_absolute_difference_as_percent_of_the_mean_size": 6.2, "mean_absolute_difference_in_changes_between_members_as_percent_of_their_mean_size": 13.7}, "RPBE against r2SCAN": {"on_each_member's_sign": {"agree": 2, "disagree": 0}, "on_each_pair's_order": {"agree": 1, "disagree": 0}, "mean_difference": -5.12, "mean_absolute_difference_as_percent_of_the_mean_size": 44.3, "mean_absolute_difference_in_changes_between_members_as_percent_of_their_mean_size": 21.9}, "HSE06 against r2SCAN": {"on_each_member's_sign": {"agree": 2, "disagree": 0}, "on_each_pair's_order": {"agree": 1, "disagree": 0}, "mean_difference": -1.59, "mean_absolute_difference_as_percent_of_the_mean_size": 13.8, "mean_absolute_difference_in_changes_between_members_as_percent_of_their_mean_size": 30.0}}}, {"quantity": "the strain at the peak, in per cent", "methods_and_checks": ["The ideal strength is the first peak of the true stress against the engineering strain, along a path that keeps the cell's periodicity and the symmetry that the load leaves. It is an upper bound for a crystal with no defects, and real ones usually fail far below it. Each functional followed its own path in VASP 6.6.1 (a patched build), but any value of HSE06's is an estimate from a single point. Values of this sort haven't been checked against measurements."], "members": [{"member": "LiNbO3-type LiNbO3", "r2SCAN": 7.5, "PBEsol": 7.5, "RPBE": 5.2}, {"member": "LiNbO3-type LiTaO3", "r2SCAN": 8.1, "PBEsol": 9.0, "RPBE": 10.7}], "agreement": {"margin": 2.0, "all methods": {"on_each_member's_sign": {"agree": 2, "disagree": 0}, "on_each_pair's_order": {"agree": 0, "disagree": 0, "too_close_to_tell": 1}}, "PBEsol against r2SCAN": {"on_each_member's_sign": {"agree": 2, "disagree": 0}, "on_each_pair's_order": {"agree": 0, "disagree": 0, "too_close_to_tell": 1}, "mean_difference": 0.45, "mean_absolute_difference_as_percent_of_the_mean_size": 5.8, "mean_absolute_difference_in_changes_between_members_as_percent_of_their_mean_size": null}, "RPBE against r2SCAN": {"on_each_member's_sign": {"agree": 2, "disagree": 0}, "on_each_pair's_order": {"agree": 0, "disagree": 0, "too_close_to_tell": 1}, "mean_difference": 0.15, "mean_absolute_difference_as_percent_of_the_mean_size": 31.4, "mean_absolute_difference_in_changes_between_members_as_percent_of_their_mean_size": null}}}]}